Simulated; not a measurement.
{"property": "nucleation of a metal on a surface: a small cluster, flat against heaped", "metal": "Ir", "atoms": 5, "substrate": "α-cristobalite SiO₂(101) with 4.9 F per nm²", "series": ["Ir clusters on α-cristobalite SiO₂(101) with 4.9 F per nm², by the number of atoms", "Clusters of 5 atoms on α-cristobalite SiO₂(101) with 4.9 F per nm², by the metal", "Clusters of 5 Ir atoms, by the substrate"], "slab": "The slab was cut from the bulk crystal, with two sheets of tetrahedra. Its lowest layers are held at the bulk's places, and their cut bonds are capped with H. Its top was annealed with the learned potential PET-MAD-S 1.6, and r²SCAN+rVV10 then chose among several forms. Its cell has 104 atoms.", "method": "Plane-wave PAW DFT, with a dipole correction, a 2×2 k-mesh and 0.03 eV of Gaussian smearing, from which the energies are extrapolated to none. r²SCAN+rVV10 (cutoff 570 eV) chose the structures. PBEsol (510 eV) and rev-vdW-DF2 (510 eV) relaxed those again wherever they give a value, with no wider search. All are on r²SCAN+rVV10's lattice. In the DFT code each final energy had a search for lower electronic states with collinear spins, which doesn't try every magnetic order. There is no spin–orbit, zero-point or thermal term, and no vibrations were calculated. The free atom is in each method's lowest state, which needn't be the real atom's.", "search": "The learned potentials PET-MAD-S v1.6.0 and PET-OMat-S v1.0.0 (with D3) and a third one relaxed 606 random, grown and altered starts, some of them as deep as the lone adatom, and any that split or came within 4.3 Å of its periodic image was dropped. r²SCAN+rVV10 at 450 eV on a 1×1 k-mesh shifted off Γ began to relax 44 of their low structures, and went on with 11, of which 4 had the full settings. A potential also chose some of the relaxations' steps, but every structure here ends on DFT's own forces (at most 0.06 eV/Å, or 0.08 in the other relaxed methods).", "definitions": "A cluster is heaped if an atom sits on top of others, or stands over 1.2 Å above one and clearly further from the slab, so an upright one counts. Any other is called flat, and can be tilted, puckered or even three-dimensional. Either may be a saddle. One under which a bond of the slab has parted counts apart, as reacted. Reactions, alloying and defects weren't searched for. But for their difference, the energies are of the lower of flat and heaped, and a positive binding is a gain.", "known_errors": "This method missed our own marks against measurements. In r²SCAN+rVV10, dimers' binding on metals had a median error of 47% (0.09 eV; always guessing the measured median gives 34%), too strong in 6 of 14, with the right sign in 10 of 11 changes over 0.1 eV. Lone atoms' binding, nearly all on metals, had a median error of 26% (0.53 eV; always guessing the measured median gives 15%), too strong in 21 of 26, with the right sign in 48 of 62 changes over 0.1 eV. Whether the flat cluster of six is the lower gave the observed wetting in 50 of 59 pairs, and wrongly said 'wets' in 9 and 'does not wet' in 0, while guessing that metals alone are wetted gets 50. No nitride, silica or passivated face was among these. A search of twice the effort from another seed, on 25 random pairs of this sort, ended over 0.1 eV lower for 8 of 129 structures and as much higher for 1 (by at most 1.2 eV, or 11% of that one's binding against free atoms). It found 6 forms that the first hadn't, and missed 3. With a denser mesh (and a metal one layer thicker) or a wider sheet, the binding per atom of 12 clusters of four against free atoms moved by at most 0.09 eV (2%). Heaped less flat moved by at most 0.11 eV (10% of its mean size), but for one case whose new search missed the lowest heap, by 2.0 eV.", "doubts": ["Some of these results are doubtful; see the notes after them."], "note": "Its flat form's atoms differ in height by 0.9 Å, so that form isn't a level layer.", "energies_eV": {"heaped less flat, for the whole cluster (positive if flat is lower)": {"r²SCAN+rVV10": -1.57, "rev-vdW-DF2": -1.05}, "binding per atom, against lone adatoms": {"r²SCAN+rVV10": 3.04, "PBEsol": 3.11}, "binding of the last atom, against a lone adatom": {"r²SCAN+rVV10": 4.2, "PBEsol": 4.19}, "energy per atom over the bulk metal": {"r²SCAN+rVV10": 3.67, "PBEsol": 3.77, "rev-vdW-DF2": 3.57}, "binding per atom, against free atoms": {"r²SCAN+rVV10": 3.91, "PBEsol": 4.6, "rev-vdW-DF2": 4.14}, "binding against two clusters, of 3 and 2 atoms": {"r²SCAN+rVV10": 5.01, "rev-vdW-DF2": 5.12}}, "agreement_on_the_sign": {"heaped less flat, for the whole cluster (positive if flat is lower)": "all 2 methods agree", "binding per atom, against lone adatoms": "all 2 methods agree"}, "changes_of_form": ["In PBEsol the flat cluster reacted with the surface.", "Of the flat structures that r²SCAN+rVV10 followed, 9 became heaped. So the one that is given may be barely stable, or a saddle."], "reacted_over_the_lowest_intact_in_r²SCAN+rVV10_eV": -0.56, "structures_in_r²SCAN+rVV10": {"surface_cell_ang": [[12.86, 0.0], [-2.05, 12.69]], "flat": {"shape": "three-dimensional", "raised_atoms": 0, "distances_between_neighbours_ang": [2.32, 2.35, 2.39, 2.4, 2.42, 2.42, 2.59], "each_atom's_nearest_in_the_slab_ang": ["F 3.20", "F 3.84", "O 3.55", "F 2.64", "F 2.84, F 2.99"], "heights_over_the_clean_slab's_highest_atom_but_H_ang": [2.17, 2.21, 1.73, 1.28, 1.33], "largest_move_of_a_slab_atom_but_H_ang": 0.26, "bader_charge_e": 0.09, "atoms'_Hirshfeld_moments_muB": [0.6, 1.0, -1.4, -0.3, 1.2], "moment_of_the_cell_muB": 1.0, "highest_filled_and_lowest_empty_level_on_the_mesh_from_the_vacuum_eV": [-4.89, -4.19], "binding_within_the_cluster_lifted_off_and_frozen_eV": 17.13, "binding_of_that_frozen_cluster_to_the_slab_eV": 0.85, "distance_to_its_periodic_image_ang": 8.3, "atoms_from_its_middle_ang": ["Ir -0.06 0.97 0.43", "Ir 1.27 -1.26 0.46", "Ir -2.40 0.69 -0.01", "Ir -0.96 -1.10 -0.47", "Ir 2.16 0.70 -0.41"], "nearest_slab_atoms_ang": ["F -1.71 -3.33 -1.66", "F 3.59 2.76 -1.74", "F 3.92 -0.83 -2.29", "O -0.15 -2.09 -3.23", "F 0.01 2.49 -2.38", "Si -1.51 -2.92 -3.18"]}, "heaped": {"shape": "three-dimensional", "raised_atoms": 2, "distances_between_neighbours_ang": [2.31, 2.36, 2.39, 2.45, 2.47, 2.49, 2.6, 2.67], "each_atom's_nearest_in_the_slab_ang": ["F 2.23, Si 2.30", "O 3.67", "F 2.42", "F 3.20", "O 2.23, O 2.45"], "heights_over_the_clean_slab's_highest_atom_but_H_ang": [1.0, 2.19, 1.05, 2.21, 0.04], "largest_move_of_a_slab_atom_but_H_ang": 1.56, "bader_charge_e": 0.12, "atoms'_Hirshfeld_moments_muB": [1.0, 0.6, 1.4, 0.9, 0.9], "moment_of_the_cell_muB": 5.0, "highest_filled_and_lowest_empty_level_on_the_mesh_from_the_vacuum_eV": [-4.85, -4.04], "binding_within_the_cluster_lifted_off_and_frozen_eV": 17.87, "binding_of_that_frozen_cluster_to_the_slab_eV": 1.68, "distance_to_its_periodic_image_ang": 10.1, "atoms_from_its_middle_ang": ["Ir -1.63 0.56 -0.30", "Ir 0.20 1.44 0.89", "Ir -0.56 -1.67 -0.25", "Ir 1.21 -0.74 0.91", "Ir 0.79 0.41 -1.26"], "nearest_slab_atoms_ang": ["O -0.08 1.82 -2.74", "F -3.03 0.00 -1.95", "Si -1.63 0.98 -2.56", "F -1.76 -3.21 -1.67", "O 1.12 -1.07 -3.18", "F 2.16 -2.77 -1.37", "Si 2.35 -2.06 -2.77", "O -1.32 -0.13 -3.75"]}, "reacted": {"shape": "three-dimensional", "distances_between_neighbours_ang": [2.4, 2.42, 2.43, 2.44, 2.5, 2.52, 2.59, 2.62], "each_atom's_nearest_in_the_slab_ang": ["O 2.34, Si 2.39", "F 3.66", "F 1.91", "O 2.39, F 2.48", "F 1.89"], "heights_over_the_clean_slab's_highest_atom_but_H_ang": [-0.22, 1.97, 0.38, 0.2, 0.67], "slab_bonds_parted": {"F–Si": 2}, "largest_move_of_a_slab_atom_but_H_ang": 2.97, "bader_charge_e": 0.11, "atoms'_Hirshfeld_moments_muB": [0.3, -0.1, 0.4, 0.3, 0.0], "moment_of_the_cell_muB": 1.0, "highest_filled_and_lowest_empty_level_on_the_mesh_from_the_vacuum_eV": [-5.23, -4.7], "distance_to_its_periodic_image_ang": 8.6, "atoms_from_its_middle_ang": ["Ir -1.95 0.25 -0.82", "Ir -0.92 0.18 1.37", "Ir 0.07 -1.31 -0.22", "Ir 0.44 1.16 -0.40", "Ir 2.35 -0.27 0.07"], "nearest_slab_atoms_ang": ["F 4.04 -0.29 0.92", "F 0.19 -3.20 0.05", "Si 2.93 0.46 -1.94", "O -3.64 0.54 -2.41", "Si -0.92 -1.14 -2.46", "O 1.67 1.46 -2.43", "F -0.88 3.25 -0.62", "O 0.01 -2.49 -2.74", "O -2.36 -1.65 -3.14", "Si 0.45 1.37 -3.52", "Si -3.83 -1.01 -3.03", "O -0.29 -0.05 -3.54", "O 4.27 1.42 -1.99", "O -0.56 2.61 -3.17", "O 3.14 -0.62 -3.16", "F -4.50 2.43 -0.93", "Si -0.70 3.81 -2.11"]}}, "lone_adatom": {"binding_against_the_free_atom_eV": {"r²SCAN+rVV10": 0.87, "PBEsol": 1.5}, "in_r²SCAN+rVV10": {"each_atom's_nearest_in_the_slab_ang": ["O 2.02, F 2.18"], "heights_over_the_clean_slab's_highest_atom_but_H_ang": [-0.81], "largest_move_of_a_slab_atom_but_H_ang": 0.78, "bader_charge_e": 0.0, "atoms'_Hirshfeld_moments_muB": [1.0], "moment_of_the_cell_muB": 1.0, "highest_filled_and_lowest_empty_level_on_the_mesh_from_the_vacuum_eV": [-6.22, -4.78]}}, "free_atom's_unpaired_electrons": {"r²SCAN+rVV10": 3.0, "PBEsol": 3.0, "rev-vdW-DF2": 3.0, "HSE06+D3(BJ)": 3.0}, "bulk_metal_cohesive_energy_eV": {"r²SCAN+rVV10": 7.58, "PBEsol": 8.38, "rev-vdW-DF2": 7.71}, "clean_slab_in_r²SCAN+rVV10": {"band_edges_from_the_vacuum_on_a_2x2_mesh_through_Gamma_eV": [-9.39, -2.32]}, "other_runs": "Those of the lone adatom, the clean slab and the other references are in this pair's record of two atoms, and each smaller cluster's in its own.", "notes_on_the_results": {"doubts": ["The lone adatom lies 0.8 Å below the slab's highest atom but H, and so in the surface or a hollow of it.", "The flat cluster rests on top of the surface's caps, 1.2 Å higher than the foot of the heaped one, which reaches between them, so heaped less flat isn't a preference of shape. Starts at the lone adatom's depth left no lower intact flat one, though a flat one between them may have been missed.", "With 1, 2, 3, 4 and 5 Ir a reacted structure lies lower in r²SCAN+rVV10, so the intact ones that the energies use are only metastable.", "The program questioned the state or energy of the flat cluster in r²SCAN+rVV10 (unconfirmed_state)."]}, "run_times": ["relaxations with a learned potential, and not DFT, 5 runs (109 atoms): 1 to 28 s each on one shared H100.", "search for a cluster's structures on the learned potential PET-MAD-S v1.6.0 (109 atoms): 1,210 s on 8 vCPUs (AMD EPYC).", "search for a cluster's structures on the learned potential PET-OMat-S v1.0.0 (109 atoms): 1,059 s on 8 vCPUs (AMD EPYC).", "r²SCAN+rVV10 points of a first look at a cluster, in the DFT code, 11 runs (109 atoms): 160 to 713 s each on 8 vCPUs (AMD EPYC, Intel Xeon).", "r²SCAN+rVV10 points of a first look at a cluster (first steps chosen on PET-MAD-S v1.6.0, corrected to them), in the DFT code, 7 runs (109 atoms): 278 to 792 s each on 8 vCPUs (AMD EPYC, Intel Xeon).", "r²SCAN+rVV10 points of a first look at a cluster (first steps chosen on PET-OMat-S v1.0.0, corrected to them), in the DFT code, 11 runs (109 atoms): 190 to 711 s each on 8 vCPUs (AMD EPYC, Intel Xeon).", "r²SCAN+rVV10 points that relax a cluster (first steps chosen on PET-OMat-S v1.0.0, corrected to them), in the DFT code, 5 runs (109 atoms): 814 to 1,115 s each on 8 vCPUs (AMD EPYC, Intel Xeon).", "r²SCAN+rVV10 points that relax a cluster, in the DFT code, 3 runs (109 atoms): 256 to 555 s each on 8 vCPUs (AMD EPYC, Intel Xeon).", "r²SCAN+rVV10 points that relax a cluster (first steps chosen on PET-MAD-S v1.6.0, corrected to them), in the DFT code (109 atoms): 204 s on 8 vCPUs (AMD EPYC).", "r²SCAN+rVV10 points that relax a cluster, with the search for lower states (first steps chosen on PET-OMat-S v1.0.0, corrected to them), in the DFT code, 2 runs (109 atoms): 1,047 to 1,223 s each on 16 vCPUs (Intel Xeon).", "r²SCAN+rVV10 points that relax a cluster, with the search for lower states (first steps chosen on PET-MAD-S v1.6.0, corrected to them), in the DFT code (109 atoms): 1,121 s on 16 vCPUs (Intel Xeon).", "search for a cluster's structures at the lone adatom's depth, on the learned potential PET-MAD-S v1.6.0, 3 runs (109 atoms): 198 to 398 s each on 16 vCPUs (AMD EPYC).", "search for a cluster's structures at the lone adatom's depth, on the learned potential PET-OMat-S v1.0.0, 3 runs (109 atoms): 100 to 266 s each on 16 vCPUs (AMD EPYC, Intel Xeon).", "r²SCAN+rVV10 points of a first look at a cluster (first steps chosen on PET-MAD-S v1.6.0, corrected to them), in the DFT code, 6 runs (109 atoms): 24 to 37 s each on one H100.", "r²SCAN+rVV10 points of a first look at a cluster (first steps chosen on PET-OMat-S v1.0.0, corrected to them), in the DFT code, 9 runs (109 atoms): 23 to 35 s each on one H100.", "r²SCAN+rVV10 points that relax a cluster (first steps chosen on PET-MAD-S v1.6.0, corrected to them), in the DFT code, 2 runs (109 atoms): 24 s each on one H100.", "r²SCAN+rVV10 points that relax a cluster, with the search for lower states (first steps chosen on PET-MAD-S v1.6.0, corrected to them), in the DFT code (109 atoms): 53 s on one H100.", "PBEsol points that relax a cluster, with the search for lower states (first steps chosen on PET-OMat-S v1.0.0, corrected to them), in the DFT code, 2 runs (109 atoms): 307 to 1,410 s each on 16 vCPUs (AMD EPYC, Intel Xeon).", "rev-vdW-DF2 points that relax a cluster, with the search for lower states (first steps chosen on PET-OMat-S v1.0.0, corrected to them), in the DFT code, 2 runs (109 atoms): 765 to 949 s each on 16 vCPUs (Intel Xeon).", "r²SCAN+rVV10 single points of a cluster lifted off its slab, with the search for lower states, in the DFT code, 2 runs (5 atoms): 260 to 337 s each on 8 vCPUs (AMD EPYC)."]}